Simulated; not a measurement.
{"property": "binding of a point defect to a dislocation", "host": "Mo", "host_structure": "bcc", "dislocation": "1/2⟨111⟩ 71° mixed dislocation", "burgers_vector": "1/2⟨111⟩, 2.71 Å long", "line": "⟨111⟩", "glide_plane": "{110}", "defect": "Ar in place of Mo", "series": ["Substitutes for Mo, and its vacancy, at the 1/2⟨111⟩ 71° mixed dislocation in Mo, by defect", "Ar in place of Mo at the dislocations of Mo, by dislocation", "Substitutional Ar at the 1/2⟨111⟩ 71° mixed dislocation in bcc elements, by host"], "definition": "The defect's energy in the perfect crystal less that at its best place found at the core, each over the same cell without it, so that a positive value means attraction. The defect is defined by the atoms added and removed, and may take any shape.", "cell": "A periodic cell of 609 atoms, 8.1 Å long along the line, has two straight dislocations of opposite sign. Each lies 22 Å from the nearest other, and the cell was strained to cancel its mean normal stresses across the line, which leaves shear stresses of up to 0.6 GPa. One dislocation takes the defect.", "method": "Plane-wave PAW DFT in our DFT code, at 0 K, with no vibrations or spin–orbit coupling. Every run has a cutoff of 330 eV (the middle of its fade, and below the program's default for many elements) and Gaussian smearing of 0.25 eV. PBEsol relaxed the structures, at its own lattice. The values in r²SCAN and RPBE are single points on those, scaled to each one's own volume. Each supercell's energy follows our DFT code's search for lower electronic states, magnetic ones included. The reference is a perfect supercell of 216 atoms with the same length along the line. Forces are under 0.02 eV/Å, with the atoms over 11 Å across the line from the defect held, on a 1×1×2 k-mesh that is shifted by a quarter step. Half-shifted meshes of 2×2×8 and 3×3×8 in the two cells, run from the same moments with no new search, change PBEsol's binding by +0.20 eV, which is added to each method's value. They also decide between places within 0.08 eV.", "search": "At the core the learned potential PET-MAD made 33 relaxations, from unlike sites and from random leaps. DFT relaxed 5 structures: the lowest of those and some sites picked for their strain or bonding. The perfect crystal was searched likewise, with 1 in DFT.", "known_errors": "This kind of calculation narrowly missed its check against measurements. r²SCAN gave 9 of 13 bindings within a factor of 1.5 (median error 18%), while H in Al, N in Fe, O in Ta and Ag in Al were 36 to 70% too weak. Differences between like cases had 13 of 16 signs right, but a median error of 53%, where 50% was allowed. That covers only the hosts Al, Fe, Ni, Cu, Ag, Ta and W. In a test with embedded-atom potentials, this cell bound a vacancy 9% more strongly in W and 9% more strongly in Fe than a cell over twice as wide. In 5 DFT repeats, a line at least half as long again changed the binding by 0.015 eV (3%) on average. In 11 random cases, a search twice as wide and from another seed changed none by over 0.03 eV (3%). On nine bindings in Al, Cu, Mo and W, eight of them in smaller cells, r²SCAN in VASP differed by 0.012 eV (2%) on average, and by at most 0.035 eV (9%). On 27 in Al, Nb and Ta it differed by 0.029 eV (4%) on average, and most for Fe, whose moments differed too: by 0.12 eV (14%) in Ta, and by 0.23 eV in Nb, where our DFT code found no binding. In 58 tests of r²SCAN, PBEsol and RPBE on small cells, these settings gave forces within 0.5% of those at 600 eV with the default cores.", "binding_energy_eV": {"PBEsol": 1.81, "r²SCAN": 2.27, "RPBE": 2.05}, "agreement": "All find attraction. They span 0.46 eV, or 23% of their mean size.", "by_place": {"about": "PBEsol's binding at each unlike place that it relaxed, on the relaxations' mesh, plus the finer meshes' change of the best place's binding. So the other rows can be 0.1 eV off.", "columns": ["x from the core's middle (Å)", "y", "the clean site's volume (% over the crystal's)", "nearest atoms", "binding (eV)"], "rows": [[-1.2, 1.8, 12.4, "6 Mo at 2.55–2.97 Å", 1.81], [-1.0, 0.1, -3.4, "7 Mo at 2.41–2.99 Å", 1.16], [1.1, 0.1, -3.1, "7 Mo at 2.41–2.97 Å", 1.16], [0.0, -2.7, -4.9, "14 Mo at 2.57–3.17 Å", 0.17], [-18.5, 0.2, 0.0, "14 Mo at 2.72–3.20 Å", 0.13, "between the dislocations"]]}, "structures_in_PBEsol": {"about": "Of the main states. Atoms are given in Å from the guest, with z along the line, and at the core y normal to {110}. The crystal's nearest neighbours are 2.71 Å apart. A Löwdin charge depends on its basis, and suits only a comparison of the two places.", "clean_core": {"atoms_unlike_the_crystal's_by_common_neighbour_analysis_in_2.71_ang_of_line": {"other": 4}}, "at_the_core": {"ang_from_the_core's_middle": 2.1, "side": "away from the extra half-plane (stretched)", "clean_site's_Voronoi_volume_percent_over_the_crystal's": 12.4, "nearest_atoms": "6 Mo at 2.55–2.97 Å", "ang_off_its_site": 0.35, "host_atoms_that_moved_over_0.3_bonds": 0, "Lowdin_charge_e": 0.35, "moment_added_to_the_cell_muB": 0.0, "atoms": ["Ar 0.00 0.00 0.00", "Mo 0.01 -2.28 -1.14", "Mo 1.37 2.25 -0.68", "Mo 0.04 -2.30 1.58", "Mo -0.37 0.08 -2.83", "Mo -0.32 0.17 2.85", "Mo -1.57 2.32 0.99", "Mo -2.32 -2.13 0.75", "Mo 3.00 0.14 1.29", "Mo -1.55 2.30 -1.76", "Mo -3.14 0.22 -0.95", "Mo 2.38 -2.26 -0.32", "Mo 1.33 2.25 2.06", "Mo 3.04 0.13 -1.44", "Mo -3.13 0.23 1.77", "Mo -2.32 -2.11 -1.98", "Mo 2.35 -2.21 2.40"]}, "in_the_perfect_crystal": {"nearest_atoms": "14 Mo at 2.73–3.19 Å", "ang_off_its_site": 0.01, "host_atoms_that_moved_over_0.3_bonds": 0, "Lowdin_charge_e": 0.43, "moment_added_to_the_cell_muB": 0.0, "atoms": ["Ar 0.00 0.00 0.00", "Mo 1.28 -2.23 -0.91", "Mo 2.57 0.01 0.92", "Mo -1.30 -2.23 0.92", "Mo -2.58 0.00 -0.91", "Mo 1.28 2.24 -0.92", "Mo -1.30 2.24 0.92", "Mo 0.00 0.01 -2.76", "Mo -0.01 0.01 2.77", "Mo 1.29 -2.24 1.84", "Mo 2.59 0.01 -1.84", "Mo -1.31 -2.24 -1.84", "Mo 1.29 2.26 1.84", "Mo -1.31 2.26 -1.84", "Mo -2.61 0.01 1.84"]}}, "run_times": ["PBEsol relaxation of the host alone in the dipole's cell, with a search for lower electronic states, in our DFT code (609 atoms): 175 s on one H200.", "a search of a defect's sites and shapes, with the learned potential PET-MAD, 2 runs (216 to 609 atoms): 121 to 141 s each on 16 vCPUs (AMD EPYC).", "PBEsol relaxation of the defect in the dipole's cell, with a search for lower electronic states, in our DFT code, 5 runs (609 atoms): 161 to 178 s each on one H100.", "PBEsol single point of the host alone in the dipole's cell, on a finer mesh, in our DFT code (609 atoms): 94 s on one H100.", "PBEsol single point of the defect in the dipole's cell, on a finer mesh, in our DFT code (609 atoms): 167 s on one H100.", "r²SCAN single point of the defect in the dipole's cell, with a search for lower electronic states, in our DFT code (609 atoms): 292 s on one H100.", "r²SCAN single point of the host alone in the dipole's cell, with a search for lower electronic states, in our DFT code (609 atoms): 256 s on one H100.", "RPBE single point of the defect in the dipole's cell, with a search for lower electronic states, in our DFT code (609 atoms): 146 s on one H100.", "RPBE single point of the host alone in the dipole's cell, with a search for lower electronic states, in our DFT code (609 atoms): 140 s on one H200.", "PBEsol relaxation of the host alone in the perfect supercell, with a search for lower electronic states, in our DFT code (216 atoms): 694 s on 16 vCPUs (AMD EPYC).", "PBEsol relaxation of the defect in the perfect supercell, with a search for lower electronic states, in our DFT code (216 atoms): 1,082 s on 16 vCPUs (AMD EPYC).", "PBEsol single point of the host alone in the perfect supercell, on a finer mesh, in our DFT code (216 atoms): 24 s on one H100.", "PBEsol single point of the defect in the perfect supercell, on a finer mesh, in our DFT code (216 atoms): 33 s on one H100.", "r²SCAN single point of the defect in the perfect supercell, with a search for lower electronic states, in our DFT code (216 atoms): 2,717 s on 16 vCPUs (AMD EPYC).", "r²SCAN single point of the host alone in the perfect supercell, with a search for lower electronic states, in our DFT code (216 atoms): 1,395 s on 16 vCPUs (AMD EPYC).", "RPBE single point of the defect in the perfect supercell, with a search for lower electronic states, in our DFT code (216 atoms): 1,117 s on 16 vCPUs (AMD EPYC).", "RPBE single point of the host alone in the perfect supercell, with a search for lower electronic states, in our DFT code (216 atoms): 748 s on 16 vCPUs (AMD EPYC)."]}